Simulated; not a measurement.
{"series": "On ScF₃(100) at its fivefold site, one Sc atom takes one PEt₃ after another", "what_changes": "their number", "about": "These values are gathered from the members' own records, and the series may have further members that aren't given here. A pair of members is compared in the methods that have both. The methods disagree on it if two put it in opposite orders, each by more than any stated margin, and it's otherwise too close to tell if one is within that margin. Signs are counted likewise. A percentage is null where the mean size is within the margin. Agreement between methods doesn't show that they're right.", "quantities": [{"quantity": "the energy to take up the last ligand, in eV", "methods_and_checks": ["A model of a step in thermal atomic layer etching. Materials and reagents are varied systematically, so this pair needn't be a known or workable etch. Each value is the energy of its equation's right side less the left, so a large positive one is a very unfavourable step. What isn't in square brackets is a gas. Each gas is the one written molecule, though some would condense or form dimers, as those of Al and Ga do strongly. Plane-wave PAW DFT, with no zero-point terms. Learned potentials proposed the structures, r²SCAN+rVV10 converged them, and any other method is a single point on those. RPBE has no dispersion term, so can put a state that dispersion binds, as it does a large adsorbed molecule, far too high. This sort of step hasn't been checked against measurements on surfaces. With two or more ligands on the atom, one search alone can miss a far lower form. "], "members": [{"member": "1", "note": "[surface] + PEt₃ → [Sc with 1 PEt₃]. PEt₃ is triethylphosphine. Its own record lists a doubt.", "r²SCAN+rVV10": -1.86, "HSE06-D3(BJ)": -1.91, "rev-vdW-DF2": -1.56, "RPBE": -0.42, "ωB97M-V": -1.82}, {"member": "2", "note": "[Sc with 1 PEt₃] + PEt₃ → [Sc with 2 PEt₃]. With 2 PEt₃, the Sc atom has moved 2.9 Å from its site. In r²SCAN+rVV10 the last PEt₃'s uptake costs energy. Only forms that hold it on this Sc atom were counted, so that state may be a forced one, whose energy includes the cost of opening the site, or a lower form was missed. PEt₃ is triethylphosphine. By a learned potential, the surface with 2 PEt₃ on its Sc atom is metastable by about 2.3 eV. Its own record lists a doubt.", "r²SCAN+rVV10": 0.29, "HSE06-D3(BJ)": 0.8, "rev-vdW-DF2": 0.73, "RPBE": 2.79, "ωB97M-V": 0.43}], "agreement": {"margin": 0.03, "all methods but RPBE": {"on_each_member's_sign": {"agree": 2, "disagree": 0}, "on_each_pair's_order": {"agree": 1, "disagree": 0}}, "all methods": {"on_each_member's_sign": {"agree": 2, "disagree": 0}, "on_each_pair's_order": {"agree": 1, "disagree": 0}}, "HSE06-D3(BJ) against r²SCAN+rVV10": {"on_each_member's_sign": {"agree": 2, "disagree": 0}, "on_each_pair's_order": {"agree": 1, "disagree": 0}, "mean_difference": 0.23, "mean_absolute_difference_as_percent_of_the_mean_size": 26.0, "mean_absolute_difference_in_changes_between_members_as_percent_of_their_mean_size": 26.0}, "rev-vdW-DF2 against r²SCAN+rVV10": {"on_each_member's_sign": {"agree": 2, "disagree": 0}, "on_each_pair's_order": {"agree": 1, "disagree": 0}, "mean_difference": 0.37, "mean_absolute_difference_as_percent_of_the_mean_size": 34.4, "mean_absolute_difference_in_changes_between_members_as_percent_of_their_mean_size": 6.5}, "ωB97M-V against r²SCAN+rVV10": {"on_each_member's_sign": {"agree": 2, "disagree": 0}, "on_each_pair's_order": {"agree": 1, "disagree": 0}, "mean_difference": 0.09, "mean_absolute_difference_as_percent_of_the_mean_size": 8.4, "mean_absolute_difference_in_changes_between_members_as_percent_of_their_mean_size": 4.7}, "RPBE against r²SCAN+rVV10": {"on_each_member's_sign": {"agree": 2, "disagree": 0}, "on_each_pair's_order": {"agree": 1, "disagree": 0}, "mean_difference": 1.97, "mean_absolute_difference_as_percent_of_the_mean_size": 183.3, "mean_absolute_difference_in_changes_between_members_as_percent_of_their_mean_size": 49.3}}}, {"quantity": "the energy for the atom to leave with its ligands, in eV", "methods_and_checks": ["A model of a step in thermal atomic layer etching. Materials and reagents are varied systematically, so this pair needn't be a known or workable etch. Each value is the energy of its equation's right side less the left, so a large positive one is a very unfavourable step. What isn't in square brackets is a gas. Each gas is the one written molecule, though some would condense or form dimers, as those of Al and Ga do strongly. Plane-wave PAW DFT, with no zero-point terms. Learned potentials proposed the structures, r²SCAN+rVV10 converged them, and any other method is a single point on those. RPBE has no dispersion term, so can put a state that dispersion binds, as it does a large adsorbed molecule, far too high. This sort of step hasn't been checked against measurements on surfaces. With two or more ligands on the atom, one search alone can miss a far lower form. "], "members": [{"member": "1", "note": "[Sc with 1 PEt₃] → [vacancy] + ScF₃(PEt₃). In r²SCAN+rVV10 the vacancy can heal by 0.5 eV. Its own record lists a doubt.", "r²SCAN+rVV10": 5.41, "HSE06-D3(BJ)": 5.93, "rev-vdW-DF2": 4.95, "RPBE": 3.87, "ωB97M-V": 5.5}, {"member": "2", "note": "[Sc with 2 PEt₃] → [vacancy] + ScF₃(PEt₃)₂. With 2 PEt₃, the Sc atom has moved 2.9 Å from its site. In r²SCAN+rVV10 the last PEt₃'s uptake costs energy. Only forms that hold it on this Sc atom were counted, so that state may be a forced one, whose energy includes the cost of opening the site, or a lower form was missed. By a learned potential, the surface with 2 PEt₃ on its Sc atom is metastable by about 2.3 eV. In r²SCAN+rVV10 the vacancy can heal by 0.5 eV. Its own record lists a doubt.", "r²SCAN+rVV10": 4.21, "HSE06-D3(BJ)": 4.23, "rev-vdW-DF2": 3.44, "RPBE": 0.65, "ωB97M-V": 4.18}], "agreement": {"margin": 0.03, "all methods but RPBE": {"on_each_member's_sign": {"agree": 2, "disagree": 0}, "on_each_pair's_order": {"agree": 1, "disagree": 0}}, "all methods": {"on_each_member's_sign": {"agree": 2, "disagree": 0}, "on_each_pair's_order": {"agree": 1, "disagree": 0}}, "HSE06-D3(BJ) against r²SCAN+rVV10": {"on_each_member's_sign": {"agree": 2, "disagree": 0}, "on_each_pair's_order": {"agree": 1, "disagree": 0}, "mean_difference": 0.27, "mean_absolute_difference_as_percent_of_the_mean_size": 5.6, "mean_absolute_difference_in_changes_between_members_as_percent_of_their_mean_size": 41.7}, "rev-vdW-DF2 against r²SCAN+rVV10": {"on_each_member's_sign": {"agree": 2, "disagree": 0}, "on_each_pair's_order": {"agree": 1, "disagree": 0}, "mean_difference": -0.615, "mean_absolute_difference_as_percent_of_the_mean_size": 12.8, "mean_absolute_difference_in_changes_between_members_as_percent_of_their_mean_size": 25.8}, "ωB97M-V against r²SCAN+rVV10": {"on_each_member's_sign": {"agree": 2, "disagree": 0}, "on_each_pair's_order": {"agree": 1, "disagree": 0}, "mean_difference": 0.03, "mean_absolute_difference_as_percent_of_the_mean_size": 1.2, "mean_absolute_difference_in_changes_between_members_as_percent_of_their_mean_size": 10.0}, "RPBE against r²SCAN+rVV10": {"on_each_member's_sign": {"agree": 2, "disagree": 0}, "on_each_pair's_order": {"agree": 1, "disagree": 0}, "mean_difference": -2.55, "mean_absolute_difference_as_percent_of_the_mean_size": 53.0, "mean_absolute_difference_in_changes_between_members_as_percent_of_their_mean_size": 168.3}}}, {"quantity": "the energy of the whole removal from this site, in eV", "methods_and_checks": ["A model of a step in thermal atomic layer etching. Materials and reagents are varied systematically, so this pair needn't be a known or workable etch. Each value is the energy of its equation's right side less the left, so a large positive one is a very unfavourable step. What isn't in square brackets is a gas. Each gas is the one written molecule, though some would condense or form dimers, as those of Al and Ga do strongly. Plane-wave PAW DFT, with no zero-point terms. Learned potentials proposed the structures, r²SCAN+rVV10 converged them, and any other method is a single point on those. RPBE has no dispersion term, so can put a state that dispersion binds, as it does a large adsorbed molecule, far too high. This sort of step hasn't been checked against measurements on surfaces. With two or more ligands on the atom, one search alone can miss a far lower form. "], "members": [{"member": "1", "note": "[surface] + PEt₃ → [vacancy] + ScF₃(PEt₃). In r²SCAN+rVV10 the vacancy can heal by 0.5 eV. Its own record lists a doubt.", "r²SCAN+rVV10": 3.55, "HSE06-D3(BJ)": 4.01, "rev-vdW-DF2": 3.4, "RPBE": 3.45, "ωB97M-V": 3.68}, {"member": "2", "note": "[surface] + 2 PEt₃ → [vacancy] + ScF₃(PEt₃)₂. In r²SCAN+rVV10 the vacancy can heal by 0.5 eV. Its own record lists a doubt.", "r²SCAN+rVV10": 2.63, "HSE06-D3(BJ)": 3.11, "rev-vdW-DF2": 2.61, "RPBE": 3.02, "ωB97M-V": 2.8}], "agreement": {"margin": 0.03, "all methods but RPBE": {"on_each_member's_sign": {"agree": 2, "disagree": 0}, "on_each_pair's_order": {"agree": 1, "disagree": 0}}, "all methods": {"on_each_member's_sign": {"agree": 2, "disagree": 0}, "on_each_pair's_order": {"agree": 1, "disagree": 0}}, "HSE06-D3(BJ) against r²SCAN+rVV10": {"on_each_member's_sign": {"agree": 2, "disagree": 0}, "on_each_pair's_order": {"agree": 1, "disagree": 0}, "mean_difference": 0.47, "mean_absolute_difference_as_percent_of_the_mean_size": 15.2, "mean_absolute_difference_in_changes_between_members_as_percent_of_their_mean_size": 2.2}, "rev-vdW-DF2 against r²SCAN+rVV10": {"on_each_member's_sign": {"agree": 2, "disagree": 0}, "on_each_pair's_order": {"agree": 1, "disagree": 0}, "mean_difference": -0.085, "mean_absolute_difference_as_percent_of_the_mean_size": 2.8, "mean_absolute_difference_in_changes_between_members_as_percent_of_their_mean_size": 14.1}, "ωB97M-V against r²SCAN+rVV10": {"on_each_member's_sign": {"agree": 2, "disagree": 0}, "on_each_pair's_order": {"agree": 1, "disagree": 0}, "mean_difference": 0.15, "mean_absolute_difference_as_percent_of_the_mean_size": 4.9, "mean_absolute_difference_in_changes_between_members_as_percent_of_their_mean_size": 4.3}, "RPBE against r²SCAN+rVV10": {"on_each_member's_sign": {"agree": 2, "disagree": 0}, "on_each_pair's_order": {"agree": 1, "disagree": 0}, "mean_difference": 0.145, "mean_absolute_difference_as_percent_of_the_mean_size": 7.9, "mean_absolute_difference_in_changes_between_members_as_percent_of_their_mean_size": 53.3}}}, {"quantity": "the energy of the whole removal from the bulk crystal, in eV", "methods_and_checks": ["A model of a step in thermal atomic layer etching. Materials and reagents are varied systematically, so this pair needn't be a known or workable etch. Each value is the energy of its equation's right side less the left, so a large positive one is a very unfavourable step. What isn't in square brackets is a gas. Each gas is the one written molecule, though some would condense or form dimers, as those of Al and Ga do strongly. Plane-wave PAW DFT, with no zero-point terms. Learned potentials proposed the structures, r²SCAN+rVV10 converged them, and any other method is a single point on those. RPBE has no dispersion term, so can put a state that dispersion binds, as it does a large adsorbed molecule, far too high. This sort of step hasn't been checked against measurements on surfaces. With two or more ligands on the atom, one search alone can miss a far lower form. "], "members": [{"member": "1", "note": "[Sc's share of the crystal] + PEt₃ → ScF₃(PEt₃). Its own record lists a doubt.", "r²SCAN+rVV10": 2.27, "HSE06-D3(BJ)": 2.18, "rev-vdW-DF2": 1.89, "RPBE": 1.36, "ωB97M-V": 2.37}, {"member": "2", "note": "[Sc's share of the crystal] + 2 PEt₃ → ScF₃(PEt₃)₂. Its own record lists a doubt.", "r²SCAN+rVV10": 1.36, "HSE06-D3(BJ)": 1.28, "rev-vdW-DF2": 1.1, "RPBE": 0.93, "ωB97M-V": 1.49}], "agreement": {"margin": 0.03, "all methods but RPBE": {"on_each_member's_sign": {"agree": 2, "disagree": 0}, "on_each_pair's_order": {"agree": 1, "disagree": 0}}, "all methods": {"on_each_member's_sign": {"agree": 2, "disagree": 0}, "on_each_pair's_order": {"agree": 1, "disagree": 0}}, "HSE06-D3(BJ) against r²SCAN+rVV10": {"on_each_member's_sign": {"agree": 2, "disagree": 0}, "on_each_pair's_order": {"agree": 1, "disagree": 0}, "mean_difference": -0.085, "mean_absolute_difference_as_percent_of_the_mean_size": 4.7, "mean_absolute_difference_in_changes_between_members_as_percent_of_their_mean_size": 1.1}, "rev-vdW-DF2 against r²SCAN+rVV10": {"on_each_member's_sign": {"agree": 2, "disagree": 0}, "on_each_pair's_order": {"agree": 1, "disagree": 0}, "mean_difference": -0.32, "mean_absolute_difference_as_percent_of_the_mean_size": 17.6, "mean_absolute_difference_in_changes_between_members_as_percent_of_their_mean_size": 13.2}, "ωB97M-V against r²SCAN+rVV10": {"on_each_member's_sign": {"agree": 2, "disagree": 0}, "on_each_pair's_order": {"agree": 1, "disagree": 0}, "mean_difference": 0.115, "mean_absolute_difference_as_percent_of_the_mean_size": 6.3, "mean_absolute_difference_in_changes_between_members_as_percent_of_their_mean_size": 3.3}, "RPBE against r²SCAN+rVV10": {"on_each_member's_sign": {"agree": 2, "disagree": 0}, "on_each_pair's_order": {"agree": 1, "disagree": 0}, "mean_difference": -0.67, "mean_absolute_difference_as_percent_of_the_mean_size": 36.9, "mean_absolute_difference_in_changes_between_members_as_percent_of_their_mean_size": 52.7}}}]}